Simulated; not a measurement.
{"formula": "Mn3Rh5B2", "space_group": "P4/mbm", "property": "altermagnetism and spin splitting", "method": {"name": "r²SCAN", "program": "dft", "known_error": "Its classing of a given order agreed with a second analysis for all 137 antiferromagnets in our tests, so it is as sure as the calculated order and structure."}, "notes": ["The remaining notes are on the crystal's structure and ground state.", "r²SCAN can give a metal moments that are too large, or that the real one lacks, and can choose the wrong order."], "values": {"is_altermagnet": false, "largest_spin_moment_within_a_sphere_μB": 4.11, "best_other_order_less_best_altermagnet_meV_per_magnetic_atom": -23}, "structure": {"cell": {"a": 9.341, "c": 2.896}, "sites": [["Mn", "2a", 0, 0, 0], ["Mn", "4g", 0.1779, 0.6779, 0], ["Rh", "2c", 0, 0.5, 0.5], ["Rh", "8j", 0.0701, 0.2182, 0.5], ["B", "4g", 0.3738, 0.8738, 0]], "relaxed_in": "r²SCAN", "starting_structure": "a guess, made by putting other elements into another crystal's structure, and relaxing or resizing it with learned potentials"}, "ground_state": {"method": "r²SCAN", "program": "dft", "energy_above_hull_meV_per_atom": 0, "magnetic_order": "antiferromagnetic"}, "notes_on_the_results": {"notes": ["In the calculated order, spins are opposed in all of the Mn1–Mn1 pairs at 2.90 Å and in all of the Mn2–Mn2 pairs at 2.90 Å. An element's sites are numbered as they come in the structure. The real crystal's pattern can be another.", "It isn't an altermagnet, since a translation takes one spin's atoms to the other's, which makes the two spins' bands the same at every k-point. Of the orders that were searched, the best altermagnet lies 23 meV per Mn higher. That compares the best order of each sort on the structure and k-points of the search's rougher runs, and so leaves out what each gains by relaxing."]}}